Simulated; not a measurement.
{"film": "amorphous In–Ga–Zn oxide (In:Ga:Zn = 3:1:1)", "defect": "an added H₂ molecule", "series": "H₂ molecules in amorphous In–Ga–Zn oxide (In:Ga:Zn = 3:1:1), from site to site", "method": "Plane-wave PAW DFT in our DFT code, at the one k-point (¼, ¼, ¼) and at the film's own fixed lattice. r²SCAN found the structures, with the middle of a smooth cutoff at 330 eV in the searches and then at 540 eV. HSE06, DD-PBE0 and HISS are single points at those structures, at 510 eV. DD-PBE0 has 1/ε∞ = 0.26 of exact exchange, by the film's calculated ε∞, and HISS is a double range-separated hybrid. An even number of electrons was relaxed without spin, and then tested for a lower magnetic state in r²SCAN, but in the hybrids only at saddles with a narrow gap. \"HSE06, relaxed\" is no single point, but has each structure converged again in HSE06. At each charge DFT relaxed starting structures about the site, and for a full shell that stayed there a learned potential proposed more. The lowest form at the site was taken, which needn't be the lowest in the cell. Where hops were searched, it then settled, step by step, into any lower minimum that it reaches with its electrons kept, either over less than 0.2 eV or, if that minimum is no hop away, by a way no higher than its lowest hop. Values are for the settled form unless they say otherwise. Only intact H₂ was searched, and a split pair may lie lower. Its turning is treated as a harmonic vibration, which is crude in a wide void. A hop moves an O or H by over 1.5 Å to another site, or changes what an H is bonded to. It keeps any trapped electrons at every minimum and saddle on its way, and in r²SCAN has a barrier back of at least 0.15 eV. Its barrier is r²SCAN's highest saddle over the start, with no zero-point energy or correction for images. Where it has several, those within 0.1 eV of that one were tested too, and some lower ones, as where its prefactor is large. Its rate adds the waiting time over any of them that lengthens the wait by a quarter or more in some method. An untested one may still be the slowest. A rate is along that one way, and counts no time in any minimum but the start. A hop's end may fall further. A single hop may be undone, so these aren't the activation energies of diffusion. Climbing-image nudged elastic bands (NEBs) ran towards the likeliest neighbouring minima. A saddle was sought at each hump, and any that converged was relaxed down both sides, until saddles, or NEBs with no hump, joined the two ends, or a few rounds had run. The lowest hops found are given, with each sort of end in turn. Rates are from harmonic transition-state theory with quantum modes and no thermal expansion, times Skodje and Truhlar's tunnelling factor for a parabolic barrier. A prefactor is one saddle's rate divided by exp(−barrier/kT), so it includes the zero-point energy, which the barrier leaves out. Every method's rate has r²SCAN's prefactor, in which any other mode within 15 cm⁻¹ of zero counts as 15. The modes are the whole cell's, at the lower cutoff. Structures and charges are r²SCAN's. In, Ga and Zn count as bonded to O within 2.65, 2.35 and 2.5 Å, and to H within 2.45, 2.2 and 2.25. A bond to O is broken or made if it passes that by 0.15 Å on both sides. Coordinates are in Å from the O, the vacant site, the H or the middle of two H.", "film's_making": "The film is modelled by 8 cubic, periodic and stoichiometric cells of 168 atoms, with no surface and no hydrogen of their own. A learned potential cooled each from a melt, at 10 K/ps from 1,900 to 700 K, at no pressure. r²SCAN relaxed the cells to zero pressure, though a cube keeps a shear stress of about 1 GPa, and aged them: it put a vacancy (neutral, and +2) or a proton at each O, or a hydride beside each metal atom, relaxed, undid that and relaxed again, and kept any form that was over 0.04 eV lower with no O–O or metal–metal bond. A wider search can still find lower ones. A sputtered or ALD film isn't made so, and its structure may differ.", "known_errors": "At 34 sites r²SCAN's search was repeated with twice the effort and another seed. Of their 50 lowest barriers, 37 stayed within 0.05 eV. The rest moved by a median of 24%, and three several-fold, mostly as the defect began in another form. At the full cutoff and with opposite finite differences, 12 hops' r²SCAN prefactors moved by 0.08 of a decade (root mean square; 20%), but the harmonic approximation itself wasn't tested. Converged again in cells eight times as large, in r²SCAN at the lower cutoff, 61 barriers moved by 0.10 eV (root mean square; 12% of their mean), and most where the defect rearranges the film widely. Nine more had saddles whose filled level lay over r²SCAN's conduction edge or within 0.3 eV of it, and at least four of those ionised. Even with their electrons kept at the defect, the nine fell by 25% on average (17% in HSE06 at those structures), and two by over 75%. At the same structures, 31 r²SCAN barriers differed in VASP by 0.05 eV (root mean square; 6%). Against the RPA at the same structures, 36 barriers of defects with H were on average 12% lower in r²SCAN, and 7 to 8% in HSE06 and DD-PBE0, while HISS's scattered by 12%. For 24 of bare vacancies, the root mean square difference was 5% in HSE06 and DD-PBE0, 10% in r²SCAN and 14% in HISS.", "lab_check": "We found no measured barrier or rate that is known to be this defect's, so these values are unchecked. Models of films' anneals and transistors' drift that were built on like calculations have missed their tests against measurements.", "cell": {"atoms": "In42 Ga14 Zn14 O98", "side_Å": 12.91, "film's_density_g/cm³": 6.27}, "site": "cell 7, site 97, an O that was chosen beside its cell's widest void", "charges": [{"charge": "0", "start": {"hydrogen_is": "H₂", "hydrogen": [{"nearest_O_Å": 2.361, "other_H_Å": 0.751, "Bader_charge_e": -0.01}, {"nearest_O_Å": 2.078, "other_H_Å": 0.751, "Bader_charge_e": -0.02}]}, "search": "33 relaxations at neighbouring places, 27 NEBs and 28 saddles", "hops": [{"hop": "from H₂ to one H on metal and a hydroxyl", "saddles_on_the_way": 2, "H_moves_Å": [1.1, 0.75], "film's_change": {"furthest_move": "In by 1.40 Å", "move_over_0.5_Å": "1 In", "bonds_broken": "2 In–O", "bonds_made": "1 In–O"}, "saddle": {"its_unstable_mode_moves_most": "H", "hydrogen": [{"nearest_O_Å": 1.323, "next_O_Å": 2.47, "between_those_O_Å": 2.8, "nearest_O's_metals": "In at 2.06 Å (5 O), In at 2.08 Å (5 O), In at 2.15 Å (6 O)", "other_H_Å": 0.922, "Bader_charge_e": 0.37}, {"nearest_O_Å": 2.242, "its_metals": "In at 2.02 Å (4 O)", "other_H_Å": 0.922, "Bader_charge_e": -0.38}], "atoms_within_3.5_Å_of_the_moving_H_xyz": "H 0.00 0.00 0.00; H -0.63 0.52 0.42; O 0.86 -0.70 -0.72; O 0.92 -0.99 2.07; In -0.96 -0.15 2.30; In -0.50 -1.39 -2.13; O -1.06 -2.38 -0.29; In 2.09 0.81 -1.41; O 0.81 2.45 -0.91; In 1.19 -2.49 0.41; O -0.40 0.69 -2.91; O -2.90 0.42 1.30; O 3.17 0.63 0.35; In 2.27 0.68 2.27; O 0.97 2.38 2.08; In -1.16 2.58 -1.72", "imaginary_wavenumber_cm⁻¹": 633}, "end": {"hydrogen_is": "one H on metal and a hydroxyl", "hydrogen": [{"nearest_O_Å": 1.006, "next_O_Å": 2.42, "between_those_O_Å": 2.81, "nearest_O's_metals": "In at 2.10 Å (5 O), In at 2.14 Å (5 O), In at 2.21 Å (6 O)", "other_H_Å": 1.39, "Bader_charge_e": 0.56}, {"nearest_O_Å": 2.384, "its_metals": "In at 1.81 Å (4 O)", "other_H_Å": 1.39, "Bader_charge_e": -0.43}]}, "end_over_the_start_eV": {"r²SCAN": 0.3, "HSE06": 0.33, "DD-PBE0": 0.34, "HISS": 0.5, "HSE06, relaxed": 0.34}, "barrier_eV": {"r²SCAN": 0.52, "HSE06": 0.67, "DD-PBE0": 0.69, "HISS": 0.92, "HSE06, relaxed": 0.69}, "barrier's_range_across_methods": {"eV": 0.39, "percent_of_their_mean": 56}, "zero-point_change_eV": -0.05, "rates": {"100 °C": {"prefactor_THz": 18.0, "log10_of_the_rate_per_second": {"r²SCAN": 6.2, "HSE06": 4.2, "DD-PBE0": 4.0, "HISS": 0.9, "HSE06, relaxed": 4.0}, "range_in_decades": 5.3, "H's_rate_over_D's": 2.2}, "250 °C": {"prefactor_THz": 8.8, "log10_of_the_rate_per_second": {"r²SCAN": 7.9, "HSE06": 6.5, "DD-PBE0": 6.3, "HISS": 4.1, "HSE06, relaxed": 6.3}, "range_in_decades": 3.8, "H's_rate_over_D's": 2.0}, "400 °C": {"prefactor_THz": 5.7, "log10_of_the_rate_per_second": {"r²SCAN": 8.8, "HSE06": 7.8, "DD-PBE0": 7.6, "HISS": 5.9, "HSE06, relaxed": 7.6}, "range_in_decades": 2.9, "H's_rate_over_D's": 1.9}}}, {"hop": "from H₂ to one H on metal and a hydroxyl", "saddles_on_the_way": 2, "H_moves_Å": [2.22, 1.68], "film's_change": {"furthest_move": "O by 0.55 Å", "move_over_0.5_Å": "1 O", "bonds_broken": "1 In–O and 1 Zn–O"}, "saddle": {"its_unstable_mode_moves_most": "H", "hydrogen": [{"nearest_O_Å": 2.36, "its_metals": "In at 2.09 Å (5 O)", "other_H_Å": 1.385, "Bader_charge_e": -0.52}, {"nearest_O_Å": 1.014, "next_O_Å": 2.98, "between_those_O_Å": 2.92, "nearest_O's_metals": "Ga at 1.91 Å (4 O), Zn at 1.97 Å (4 O)", "other_H_Å": 1.385, "Bader_charge_e": 0.55}], "atoms_within_3.5_Å_of_the_moving_H_xyz": "H 0.00 0.00 0.00; H -0.87 0.43 0.99; In 1.12 -1.29 -1.21; O -1.30 0.51 1.90; In 0.50 2.42 -1.00; O 1.32 0.69 -2.25; O 0.77 -2.55 0.51; In -1.07 -2.10 1.38; O -1.33 1.75 -1.73; O -0.48 -1.40 -2.47; O 2.89 -1.01 -0.26; In -0.70 0.48 -3.22; O 2.47 2.33 -0.18; O 0.08 3.29 1.16; O -2.53 -2.38 -0.42", "imaginary_wavenumber_cm⁻¹": 181}, "end": {"hydrogen_is": "one H on metal and a hydroxyl", "hydrogen": [{"nearest_O_Å": 2.382, "its_metals": "In at 1.81 Å (5 O)", "other_H_Å": 1.479, "Bader_charge_e": -0.43}, {"nearest_O_Å": 0.982, "next_O_Å": 2.73, "between_those_O_Å": 2.83, "nearest_O's_metals": "Ga at 1.90 Å (4 O), Zn at 1.91 Å (4 O)", "other_H_Å": 1.479, "Bader_charge_e": 0.57}]}, "end_over_the_start_eV": {"r²SCAN": 0.22, "HSE06": 0.14, "DD-PBE0": 0.14, "HISS": 0.2, "HSE06, relaxed": 0.15}, "barrier_eV": {"r²SCAN": 0.66, "HSE06": 0.63, "DD-PBE0": 0.63, "HISS": 0.73, "HSE06, relaxed": 0.63}, "barrier's_range_across_methods": {"eV": 0.1, "percent_of_their_mean": 16}, "zero-point_change_eV": -0.02, "other_saddles_that_slow_it": [{"over_r²SCAN's_highest_eV": {"r²SCAN": -0.17, "HSE06": -0.15, "DD-PBE0": -0.15, "HISS": -0.16}, "imaginary_wavenumber_cm⁻¹": 680, "zero-point_change_eV": -0.06, "prefactor_THz": {"100 °C": 30.0, "250 °C": 14.0, "400 °C": 9.1}}], "rates": {"100 °C": {"prefactor_THz": 58.0, "log10_of_the_rate_per_second": {"r²SCAN": 4.9, "HSE06": 5.3, "DD-PBE0": 5.2, "HISS": 3.9, "HSE06, relaxed": 5.3}, "range_in_decades": 1.4, "H's_rate_over_D's": 1.5}, "250 °C": {"prefactor_THz": 45.0, "log10_of_the_rate_per_second": {"r²SCAN": 7.3, "HSE06": 7.5, "DD-PBE0": 7.5, "HISS": 6.6, "HSE06, relaxed": 7.6}, "range_in_decades": 1.0, "H's_rate_over_D's": 1.5}, "400 °C": {"prefactor_THz": 37.0, "log10_of_the_rate_per_second": {"r²SCAN": 8.6, "HSE06": 8.7, "DD-PBE0": 8.7, "HISS": 8.0, "HSE06, relaxed": 8.8}, "range_in_decades": 0.8, "H's_rate_over_D's": 1.6}}, "notes": ["Its rates, and H's over D's (in r²SCAN), count the other saddle given too, while the barrier and the prefactor beside them are those of r²SCAN's highest alone. A height over it is from single points at both saddles, as the search left them, with spin tested only at a narrow gap. Relaxed HSE06 takes HSE06's."]}, {"hop": "H₂ moves to another place", "saddles_on_the_way": 1, "H_moves_Å": [4.45, 3.25], "film's_change": {"furthest_move": "O by 0.39 Å", "bonds_broken": "1 Zn–O"}, "saddle": {"its_unstable_mode_moves_most": "H", "hydrogen": [{"nearest_O_Å": 1.922, "its_metals": "Zn at 1.90 Å (3 O)", "other_H_Å": 0.77, "Bader_charge_e": -0.06}, {"nearest_O_Å": 1.743, "its_metals": "Zn at 2.11 Å (3 O)", "other_H_Å": 0.77, "Bader_charge_e": 0.05}], "atoms_within_3.5_Å_of_the_moving_H_xyz": "H 0.00 0.00 0.00; H 0.27 0.47 0.55; Zn -0.59 1.42 -1.12; O -0.92 -0.41 -1.64; O 1.26 0.77 1.95; In 2.09 -1.09 1.30; O 0.72 -2.63 0.37; O -1.81 -0.91 2.11; O -1.83 2.32 0.14; In -0.47 -2.54 -1.47; Ga -2.70 -0.66 -1.13; Zn -0.53 -2.61 1.88; O 0.51 2.68 -2.03; Ga 2.28 2.16 1.44; O -2.42 -2.41 -0.64; In -0.08 0.15 3.47; O 3.01 1.75 -0.19; O 0.84 -1.62 2.98", "imaginary_wavenumber_cm⁻¹": 226}, "end": {"hydrogen_is": "H₂", "hydrogen": [{"nearest_O_Å": 1.715, "its_metals": "Zn at 2.20 Å (4 O)", "other_H_Å": 0.754, "Bader_charge_e": 0.06}, {"nearest_O_Å": 2.063, "other_H_Å": 0.754, "Bader_charge_e": -0.11}]}, "end_over_the_start_eV": {"r²SCAN": 1.14, "HSE06": 1.09, "DD-PBE0": 1.09, "HISS": 1.09, "HSE06, relaxed": 1.09}, "barrier_eV": {"r²SCAN": 1.56, "HSE06": 1.44, "DD-PBE0": 1.44, "HISS": 1.36, "HSE06, relaxed": 1.46}, "barrier's_range_across_methods": {"eV": 0.2, "percent_of_their_mean": 14}, "zero-point_change_eV": 0.07, "rates": {"100 °C": {"prefactor_THz": 0.14, "log10_of_the_rate_per_second": {"r²SCAN": -9.9, "HSE06": -8.3, "DD-PBE0": -8.3, "HISS": -7.2, "HSE06, relaxed": -8.6}, "range_in_decades": 2.7, "H's_rate_over_D's": 1.2}, "250 °C": {"prefactor_THz": 0.2, "log10_of_the_rate_per_second": {"r²SCAN": -3.7, "HSE06": -2.6, "DD-PBE0": -2.6, "HISS": -1.8, "HSE06, relaxed": -2.8}, "range_in_decades": 1.9, "H's_rate_over_D's": 1.4}, "400 °C": {"prefactor_THz": 0.22, "log10_of_the_rate_per_second": {"r²SCAN": -0.3, "HSE06": 0.5, "DD-PBE0": 0.6, "HISS": 1.2, "HSE06, relaxed": 0.4}, "range_in_decades": 1.5, "H's_rate_over_D's": 1.4}}}]}], "note_on_the_runs": "A run of rough relaxations has up to four, with the time of all and the steps of the longest.", "run_times": ["rough r²SCAN relaxations of a search, in our DFT code, 9 runs (170 atoms): 155 to 662 s each on 8 vCPUs (AMD EPYC, Intel Xeon).", "rough r²SCAN bands, with their saddles and descents, in our DFT code, 27 runs (170 atoms): 243 to 2,002 s each on 8 vCPUs (AMD EPYC).", "r²SCAN saddle search and single point, in our DFT code, 3 runs (170 atoms): 319 to 410 s each on 8 vCPUs (AMD EPYC).", "single points in HSE06, DD-PBE0, HISS, with the search for lower states, in our DFT code, 6 runs (170 atoms): 37 to 61 s each on one H200.", "HSE06 saddle search and single point, in our DFT code, 3 runs (170 atoms): 30 to 36 s each on one H200.", "r²SCAN relaxation and single point, in our DFT code, 3 runs (170 atoms): 263 to 331 s each on 8 vCPUs (AMD EPYC).", "HSE06 relaxation and single point, in our DFT code, 3 runs (170 atoms): 30 to 37 s each on one H200.", "the whole cell's rough r²SCAN force constants, by finite differences, in our DFT code, 4 runs (170 atoms): 186 to 236 s each on one H200.", "the whole cell's rough r²SCAN force constants, by finite differences, in our DFT code (170 atoms): 257 s on one H100.", "single points in r²SCAN, HSE06, DD-PBE0, HISS, with the search for lower states, in our DFT code, 2 runs (170 atoms): 52 to 58 s each on one H100."]}